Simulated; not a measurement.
{"formula": "FrSr(BH4)3", "space_group": "P2_12_12", "property": "Bader charges", "method": {"name": "r²SCAN, with Bader's analysis of the density", "program": "our DFT code", "known_error": "In our tests on over 100 crystals, our DFT code's and VASP's mean charges of an element differed by 0.01 e in the median, and by about 0.3 e at most, in perchlorates, where our DFT code's match a calculation with all the electrons."}, "notes": ["A Bader charge is not an oxidation state: in a salt it's usually smaller, and in an alloy it also counts how the atoms share the space.", "Our own script averages the atoms' charges, and gives any maximum of the density on a bond between two like atoms of a non-metal or metalloid to those atoms.", "The values leave out spin–orbit coupling.", "The remaining notes are on the crystal's structure and ground state.", "Nearly all the compounds of Fr from which the hull is built are copies of like elements' compounds, so a missing competing phase is likelier than usual.", "The gap in r²SCAN is typically 20 to 30% too narrow, by our tests."], "values": {"mean_charges_e": {"Fr": 0.9, "Sr": 1.63, "B": 1.79, "H": -0.66}, "mean_basin_volumes_Å3": {"Fr": 43.4, "Sr": 18.0, "B": 3.7, "H": 10.5}}, "structure": {"cell": {"a": 7.933, "b": 8.234, "c": 6.109}, "sites": [["Fr", "2a", 0, 0, 0.0436], ["Sr", "2b", 0, 0.5, 0.4822], ["B", "2b", 0, 0.5, 0.9827], ["B", "4c", 0.1887, 0.8134, 0.5611], ["H", "4c", 0.0754, 0.5993, 0.0953], ["H", "4c", 0.1029, 0.4275, 0.8701], ["H", "4c", 0.0578, 0.7733, 0.6491], ["H", "4c", 0.1934, 0.2804, 0.3173], ["H", "4c", 0.2084, 0.7439, 0.3862], ["H", "4c", 0.181, 0.9597, 0.5297]], "relaxed_in": "r²SCAN", "starting_structure": "a guess, made by putting other elements into another crystal's structure, with its cell estimated from like compounds, by learned potentials and a fit to DFT's volumes"}, "ground_state": {"method": "r²SCAN", "program": "our DFT code", "energy_above_hull_meV_per_atom": 0, "magnetic_order": "none"}, "run_times": {"this_property": ["Our DFT code, r²SCAN single point with Bader charges (34 atoms, 96 k-points): 18 s on 16 vCPUs (Intel Xeon)."]}}